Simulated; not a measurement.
{"property": "ideal shear strength", "host": "TaAl3", "host_structure": "D0₂₂", "load": "shear on (0 0 1) along [1 1 0]", "series": ["Ideal strengths of D0₂₂ TaAl3", "The ideal strength of D0₂₂ crystals in shear on (0 0 1) along [1 1 0]"], "definition": "The crystal's (0 0 1) planes, whose normal is z, are sheared evenly towards [1 1 0], which is x, with its atoms and the other five stresses relaxed. The ideal strength is the first peak of the true stress against the engineering strain, along a path that keeps the cell's periodicity and the symmetry that the load leaves. It is an upper bound for a crystal with no defects, and real ones usually fail far below it.", "method": "r²SCAN, PBEsol and RPBE each relaxed the crystal and followed its own path, in VASP 6.6.1 (a patched build), in a cell of 4 atoms with 3,087 k-points and Methfessel–Paxton smearing of 0.2 eV. All values are from plane waves to 600 eV and the PAW datasets Ta_sv_GW and Al. Stresses were corrected for the basis's Pulay stress. An optimiser of ours relaxed whatever the load's symmetry leaves free, until what was left should change the stress by about 1% or 0.02 GPa, though a point, even the peak, can be some 6% high where the crystal is about to give way. The highest point was then nudged, within that symmetry, and relaxed again more tightly. A fall of under 2% or 0.12 GPa isn't counted as a peak. The peak is the highest calculated point, so its strain can be off by half a step, and its stress can be about 2% low. The runs had no spin, and at the highest stress a start from parallel moments found no lower state. r²SCAN's path was tested near its highest stress, and further back if it was unstable there. The test took the phonons by finite displacements (Phonopy), at the 8 wavevectors of a supercell of 32 atoms with 128 k-points, and long waves in every direction from the elastic constants under that stress. It misses instabilities at other wavevectors, and any that has healed by that strain. Wavevectors are in the conventional cell's reciprocal vectors. There is no spin–orbit coupling, zero-point motion or temperature.", "known_errors": "On the cases calculated so far, the main method missed its check against published measurements, most of them taken from abstracts or at second hand: a crystal's lowest limit in shear differed from the stress at an indenter's first pop-in by 38% (1.9 GPa) at the median of 22 crystals, and was the higher in 12, and the order was right in 83% of the pairs whose measurements differ by over 30%. In a sample of cases, a finer k-mesh with less smearing moved most peaks by under 1%, but several metals' by up to 7%. Where a curve pauses, the mesh can also decide whether that pause counts as the first peak, and so change the value severalfold. Single points in a second code, our DFT code, on the same structures gave most peak stresses within 2%, and all over 1 GPa within 6%. A metal's first slope is less certain than its peak. ", "peak_stress_GPa": {"r2SCAN": 17.8, "PBEsol": 16.6, "RPBE": 14.8}, "agreement": "The methods span 3 GPa, or 18% of their mean size.", "strain_at_the_peak_percent": {"r2SCAN": 24.5, "PBEsol": 24.5, "RPBE": 24.5}, "how_the_path_ends": {"r2SCAN, PBEsol and RPBE": "The stress passes through a smooth peak."}, "earlier_instability": "In r²SCAN the path becomes unstable at about 20.0% strain and 17.4 GPa, which is 98% of its highest stress, by a soft phonon at q = (0.5, -0.5, 0). Beyond that the crystal would leave this path. It may fail there, or turn into a less symmetric form that carries more, which wasn't followed.", "peak_stress_over_modulus_under_this_load_r2SCAN": 0.151, "unstrained_crystal": {"space_group": "I4/mmm (139)", "conventional_cell_to_which_the_indices_refer": {"r2SCAN": {"a_ang": 3.833, "c_ang": 8.496}, "PBEsol": {"a_ang": 3.83, "c_ang": 8.503}, "RPBE": {"a_ang": 3.882, "c_ang": 8.61}}, "modulus_under_this_load_from_the_elastic_constants_r2SCAN_GPa": 117, "the_same_from_a_parabola_through_the_path's_first_three_points_r2SCAN_GPa": 118, "structure_r2SCAN": {"cell_ang": [[0.0, 2.71, 4.248], [0.0, -2.71, 4.248], [2.71, 0.0, -4.248]], "atoms_ang": ["Ta 0.000 0.000 0.000", "Al 0.000 0.000 4.248", "Al 1.355 1.355 2.124", "Al 1.355 -1.355 2.124"]}}, "path_r2SCAN": {"columns": ["strain_percent", "stress_GPa", "energy_meV_per_atom", "volume_change_percent", "strain_along_z_percent", "the_Ta–Al_bond_that_stretches_most_ang"], "rows": ["0.0 | 0.0 | 0.0 | 0.0 | 0.0 | 2.861", "1.4 | 1.64 | 1.1 | 0.0 | 0.0 | 2.876", "3.5 | 4.08 | 7.0 | 0.1 | 0.1 | 2.901", "7.0 | 7.99 | 27.7 | 0.4 | 0.4 | 2.946", "10.5 | 11.6 | 61.1 | 1.0 | 1.0 | 2.995", "14.0 | 14.7 | 106.1 | 1.8 | 1.7 | 3.049", "17.5 | 16.8 | 160.1 | 2.7 | 2.6 | 3.106", "21.0 | 17.6 | 218.7 | 3.8 | 3.9 | 3.167", "24.5 | 17.8 | 278.5 | 5.0 | 5.2 | 3.229", "28.0 | 17.6 | 337.9 | 6.2 | 6.4 | 3.292", "31.5 | 17.5 | 396.9 | 7.4 | 7.5 | 3.353", "35.0 | 17.0 | 454.9 | 8.5 | 8.6 | 3.415"]}, "tests_of_stability_r2SCAN": {"columns": ["strain_percent", "lowest_phonon", "stiffness_of_the_softest_long_wave_GPa"], "rows": ["14.0 | 2.59 THz at q = (0.5, -0.5, 0) | 44.3", "17.5 | 1.99 THz at q = (0.5, -0.5, 0) | 30.9", "21.0 | 1.27i THz at q = (0.5, -0.5, 0) | 12.7"]}, "path_PBEsol_strain_percent_and_stress_GPa": "0.0 0.0; 1.4 1.54; 3.5 3.82; 7.0 7.46; 10.5 10.8; 14.0 13.6; 17.5 15.4; 21.0 16.3; 24.5 16.6; 28.0 16.4; 31.5 16.2; 35.0 15.8", "path_RPBE_strain_percent_and_stress_GPa": "0.0 0.0; 1.4 1.39; 3.5 3.46; 7.0 6.78; 10.5 9.81; 14.0 12.4; 17.5 13.9; 21.0 14.6; 24.5 14.8; 28.0 14.7; 31.5 14.6; 35.0 14.2", "at_the_highest_stress_r2SCAN": {"space_group": "C2/m (12)", "stresses_xx_yy_zz_yz_xz_xy_GPa_tension_positive": [0.0, 0.01, 0.0, 0.0, 17.8, 0.0], "bonds_in_the_cell_with_their_lengths_unstrained_and_here_ang": ["4 Ta–Al: 2.86 to 3.23", "4 Al–Al: 2.86 to 3.20", "1 Al–Al: 2.71 to 2.77", "2 Ta–Al: 2.71 to 2.71", "2 Al–Al: 2.71 to 2.71", "2 Ta–Al: 2.71 to 2.70", "1 Al–Al: 2.71 to 2.64", "4 Al–Al: 2.86 to 2.76", "4 Ta–Al: 2.86 to 2.73"], "structure": {"cell_ang": [[1.041, 2.702, 4.467], [1.041, -2.702, 4.467], [1.673, 0.0, -4.467]], "atoms_ang": ["Ta 0.000 0.000 0.000", "Al 1.041 0.000 4.467", "Al 1.877 1.384 2.234", "Al 1.877 -1.384 2.234"]}}, "run_times": ["r²SCAN relaxation of the crystal, in VASP (4 atoms): 631 s on 16 vCPUs (AMD EPYC).", "r²SCAN relaxations along the path, in VASP, 3 runs (4 atoms): 1,079 to 1,338 s each on 16 vCPUs (AMD EPYC).", "r²SCAN single point at the peak, and a trial of moments, in VASP (4 atoms): 698 s on 16 vCPUs (AMD EPYC).", "r²SCAN phonons and stiffness of the unstrained crystal, in VASP (32 atoms): 1,838 s on 32 vCPUs (Intel Xeon).", "r²SCAN phonons and stiffness of the strained crystal, in VASP, 3 runs (32 atoms): 4,448 to 6,126 s each on 32 vCPUs (AMD EPYC, Intel Xeon).", "PBEsol relaxation of the crystal, in VASP (4 atoms): 64 s on 16 vCPUs (AMD EPYC).", "PBEsol relaxations along the path, in VASP, 2 runs (4 atoms): 624 to 1,326 s each on 16 vCPUs (AMD EPYC, Intel Xeon).", "RPBE relaxation of the crystal, in VASP (4 atoms): 93 s on 16 vCPUs (AMD EPYC).", "RPBE relaxations along the path, in VASP, 2 runs (4 atoms): 206 to 1,254 s each on 16 vCPUs (AMD EPYC)."]}